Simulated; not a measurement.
{"material": "I4/mmm NbPd₃(112) on I4₁/amd SrCu₂O₂(100)", "family": "metals on semiconductors and insulators", "design": {"substrate": "SrCu2O2", "film": "NbPd3", "fit": 1}, "method": "One abrupt interface between two stoichiometric slabs in vacuum, at 0 K, with the film strained to the substrate. Indices are on the axes of each space group's standard setting. Each crystal was relaxed beforehand in r²SCAN+rVV10 in VASP. The learned potential PET-MAD ranked its faces and endings, and with D3 chose the arrangement, and but for magnetic metals and some other magnets set the film's thinning and inner displacements and each slab's far face, which DFT holds as they are. r²SCAN+rVV10 in our DFT code (PAW, 480 eV, dipole correction) relaxed up to 6 Å on each side of the interface, and the same atoms of each slab alone, for up to three pairs of endings. The values are those of the pair with the highest work of separation less the cost of its two cuts, which is the potential's less what the bare slabs gain in DFT. Band edges are those of the unstrained bulk crystals in HSE06, plus any spin–orbit shift from r²SCAN in VASP, lined up by the atoms' potentials in each slab's middle, and followed to the interface along any field there.", "check_against_measurements": {"summary": "The barriers were compared with published measurements on 249 pairs, whatever face was measured and with a pair's two barriers related by its measured gap, and were 0.45 eV off for electrons and 0.53 for holes (root mean square), with the largest misses on wide gaps. Their differences between two substrates under one metal beat predicting none, though for electrons only narrowly without the gaps of over 5 eV, but those between two metals on one substrate didn't: they were 0.44 eV off against 0.38, though 70% of those measured at 0.2 eV or more had the right sign. The works were compared with those of 62 pairs, mostly from liquid drops on ceramics or glass and then raised by 28% (the median by which the solid metals' calculated surface energies exceed their liquids' measured surface tensions), and were 0.76 J/m² too high on average, most of all on nitrides, SiC and diamond, and their differences were worse than predicting none (1.04 against 0.54 J/m²). The dipole is unchecked. Where two metals' barriers were calculated to differ by 0.65 eV or more, the measured difference was typically a third of that, so a ranking of metals is the calculation's, and may not hold in real contacts. The 25 electron barriers that were calculated at 0.6 eV or less, with 1.5 eV or more for holes, were 0.5 eV too low on average. About a fifth of the library was added after this comparison: most of its magnets, ordered alloys and semimetals, every crystal of over 24 atoms, and those with Pr, Nd or a noble gas. Eleven electron barriers with those metals, seven of them Cr's, were then 0.77 eV off, or 0.43 without Cr on BN, which was 2.2 eV too low. Three more were stopped unfinished.", "properties": {"electron barrier": {"bar": "missed, with an error in a change of substrate of 0.63 eV, against a bar of 0.40 and 1.31 for predicting no change", "least_change_taken_as_resolved": "0.65 eV"}, "hole barrier": {"bar": "missed, with an error in a change of substrate of 0.80 eV, against a bar of 0.40 and 1.71 for predicting no change", "least_change_taken_as_resolved": "0.8 eV"}}, "failed": {"a barrier's change between two metals on one substrate": "an error of 0.44 eV, against a bar of 0.40 and 0.38 for predicting no change", "work of separation": "an error in a change of 1.04 J/m², against a bar of 0.45 and 0.54 for predicting no change"}}, "known_limit": "Against measurements of liquid metals on crystals with a gap, this method's works of separation did worse than predicting no change. They are those of ideal, clean faces, and can be many times the measured ones, above all on diamond, SiC and nitrides. Our DFT code often warns that a k-mesh, which is shifted off Γ, lacks the crystal's symmetry. For 107 bulk crystals with that warning, the HSE06 gaps were within 0.1 eV of VASP's. Its effect on the slabs is untested.", "warnings": ["Nothing tests how far the two crystals would react in time, or whether this interface could be grown. Other faces, endings or oxygen contents can give very different values."], "caution": "Some of these results are doubtful; see the notes after them.", "substrate": {"formula": "SrCu2O2", "space_group": "I4_1/amd", "lattice_lengths_A": [5.418, 5.418, 9.833], "face": "(100)", "cells_in_the_ending": 1, "outer_planes_before_relaxing": "Cu, Sr₂Cu₂O₄ at 1.4 Å, Cu₂ at 2.7 Å (the cut goes through a plane of Cu₂, and leaves it partly filled, with Cu)", "on_the_relaxed_bare_face": "each element's outermost atom lies at a depth of 0.0 Å for Cu, 0.4 Å for O and 0.5 Å for Sr", "hse06_gap_eV": 3.09, "r2scan_rvv10_gap_without_spin_orbit_coupling_eV": 2.03, "spin_orbit_coupling_included": true, "bare_ionisation_energy_eV": 4.73, "bare_electron_affinity_eV": 1.64}, "film": {"formula": "NbPd3", "space_group": "I4/mmm", "lattice_lengths_A": [3.896, 3.896, 7.995], "face": "(112)", "cells_in_the_ending": 1, "outer_planes_before_relaxing": "NbPd₃, NbPd₃ at 2.3 Å", "on_the_relaxed_bare_face": "each element's outermost atom lies at a depth of 0.0 Å for Pd and 0.3 Å for Nb", "note": "The lattice lengths are the unstrained crystal's, and the bare levels the strained film's.", "bare_work_function_eV": 4.94}, "fit": "2 cells of NbPd₃(112) on 1 of SrCu₂O₂(100), with [1-10] along [010], in 53.3 Å² and 118 atoms; the film is strained by +1.3% and −1.7% in the plane and +0.3% along its normal", "values": {"electron_barrier_eV": 0.92, "hole_barrier_eV": 2.17, "work_of_separation_J_per_m2": 2.34, "shortest_distance_across_A": 1.97, "interface_dipole_eV": 2.39}, "standard_errors": {}, "definitions": {"electron_barrier_eV": "The substrate's conduction edge less the Fermi level.", "hole_barrier_eV": "The Fermi level less the substrate's valence edge.", "work_of_separation_J_per_m2": "The energy to part the interface into two relaxed slabs, with the film still strained.", "shortest_distance_across_A": "The shortest distance between an atom of the substrate and one of the film.", "interface_dipole_eV": "How far joining raises the film's levels against the substrate's, from where a common vacuum level puts them."}, "search": ["the learned potential PET-MAD, with D3's dispersion, relaxed 32 placings, and has a work of separation of 2.52 J/m² for this one", "SrCu₂O₂ ends, before relaxing and in one cell of its face, in Cu, Sr₂Cu₂O₄ at 1.4 Å, Cu₂ at 2.7 Å (the cut goes through a plane of Cu₂, and leaves it partly filled, with Cu)", "NbPd₃ ends, before relaxing and in one cell of its face, in NbPd₃, NbPd₃ at 2.3 Å"], "other_endings": [], "bonding": "shortest distance across 1.97 Å (Nb–O, the film's atom first); contacts within 1.17 times their covalent radii and 0.7 Å of both atoms' shortest: Nb–O 3.8 per nm² at 1.97–2.00 Å, Pd–Cu 13.1 per nm² at 2.41–2.90 Å, Pd–Sr 5.6 per nm² at 2.85–3.22 Å", "structure": {"cell_A": [[5.418, 0.0, 0.0], [0.0, 9.833, 0.0], [0.0, 0.0, 44.8]], "symbols": "Cu Sr Sr Cu Cu O O O O Cu Cu Sr Sr Cu Cu O O O O Cu Cu Sr Sr Cu Cu O O O O Cu Cu Sr Sr Cu Cu O O O O Cu Cu Sr Sr Cu Cu O O O O Cu Cu Sr Sr Cu Cu O O O O Cu Cu Sr Sr Cu Cu O O O O Cu Nb Pd Pd Pd Nb Pd Pd Pd Nb Pd Pd Pd Nb Pd Pd Pd Nb Pd Pd Pd Nb Pd Pd Pd Nb Pd Pd Pd Nb Pd Pd Pd Nb Pd Pd Pd Nb Pd Pd Pd Nb Pd Pd Pd Nb Pd Pd Pd", "substrate_atoms": 70, "positions_from_the_learned_potential_A": [[5.42, 0.55, 6.94], [2.71, 2.34, 7.52], [0.0, 4.89, 7.5], [1.36, 8.48, 7.46], [4.05, 8.47, 7.47], [5.42, 2.39, 7.39], [2.7, 4.7, 7.53], [2.71, 9.7, 7.64], [5.42, 7.28, 7.64], [2.71, 5.97, 8.81], [0.0, 1.54, 9.1], [5.42, 7.35, 10.19], [2.71, 9.76, 10.21], [4.06, 3.64, 10.19], [1.36, 3.64, 10.19], [2.71, 7.28, 10.13], [5.42, 0.03, 10.24], [0.0, 4.89, 10.22], [2.71, 2.39, 10.2], [0.0, 1.19, 11.63], [2.71, 6.1, 11.53], [2.71, 2.46, 12.93], [5.42, 4.92, 12.93], [1.35, 8.6, 12.93], [4.06, 8.6, 12.93], [0.0, 2.47, 12.93], [2.71, 4.9, 12.93], [2.71, 0.01, 12.93], [5.42, 7.36, 12.93], [2.71, 6.15, 14.28], [0.0, 1.23, 14.28], [0.0, 7.37, 15.64], [2.71, 0.0, 15.64], [4.06, 3.69, 15.64], [1.35, 3.69, 15.64], [2.71, 7.39, 15.64], [5.42, 9.82, 15.64], [0.0, 4.93, 15.64], [2.71, 2.44, 15.64], [0.0, 1.23, 16.99], [2.71, 6.15, 16.99], [2.71, 2.46, 18.35], [0.0, 4.92, 18.35], [1.35, 8.6, 18.35], [4.06, 8.6, 18.35], [0.0, 2.47, 18.35], [2.71, 4.9, 18.35], [2.71, 0.01, 18.35], [5.42, 7.36, 18.35], [2.71, 5.95, 19.89], [5.41, 1.12, 19.59], [5.42, 7.3, 21.01], [2.71, 9.69, 20.99], [4.06, 3.64, 21.02], [1.36, 3.64, 21.02], [2.71, 7.2, 21.28], [5.4, 9.73, 20.96], [0.0, 4.87, 20.98], [2.71, 2.36, 21.02], [0.0, 1.31, 22.12], [2.71, 6.31, 22.93], [2.71, 2.47, 23.61], [0.0, 5.08, 23.78], [1.3, 8.58, 24.14], [4.14, 8.58, 24.14], [0.02, 2.67, 23.3], [2.71, 4.94, 24.28], [2.71, 9.83, 24.34], [0.01, 7.49, 23.4], [5.42, 1.32, 24.61], [0.0, 7.71, 37.63], [2.71, 7.74, 37.86], [4.06, 5.32, 37.79], [1.36, 5.32, 37.79], [2.71, 6.19, 35.61], [0.0, 6.15, 35.53], [1.36, 8.63, 35.52], [4.07, 8.63, 35.52], [0.0, 9.52, 33.27], [2.71, 9.52, 33.27], [4.07, 7.06, 33.27], [1.36, 7.06, 33.27], [2.71, 7.96, 31.01], [0.0, 7.98, 31.02], [1.36, 5.53, 31.01], [4.06, 5.53, 31.01], [0.0, 6.43, 28.76], [2.71, 6.4, 28.7], [4.06, 8.87, 28.75], [1.37, 8.87, 28.75], [2.72, 9.79, 26.32], [0.01, 9.69, 26.53], [1.36, 7.24, 26.49], [4.07, 7.24, 26.49], [0.0, 2.79, 37.63], [2.71, 2.82, 37.86], [4.06, 0.4, 37.79], [1.36, 0.4, 37.79], [2.71, 1.27, 35.61], [0.0, 1.23, 35.53], [1.36, 3.71, 35.52], [4.07, 3.71, 35.52], [0.0, 4.6, 33.27], [2.71, 4.6, 33.27], [4.07, 2.14, 33.27], [1.36, 2.14, 33.27], [2.71, 3.05, 31.02], [0.0, 3.06, 31.03], [1.36, 0.6, 31.01], [4.06, 0.6, 31.01], [0.0, 1.47, 28.74], [2.71, 1.48, 28.71], [4.05, 3.94, 28.79], [1.37, 3.94, 28.79], [2.72, 4.91, 26.24], [0.0, 4.83, 26.62], [1.37, 2.39, 26.53], [4.06, 2.39, 26.53]], "relaxed_positions_A": [[5.42, 0.55, 6.94], [2.71, 2.34, 7.52], [0.0, 4.89, 7.5], [1.36, 8.48, 7.46], [4.05, 8.47, 7.47], [5.42, 2.39, 7.39], [2.7, 4.7, 7.53], [2.71, 9.7, 7.64], [5.42, 7.28, 7.64], [2.71, 5.97, 8.81], [0.0, 1.54, 9.1], [5.42, 7.35, 10.19], [2.71, 9.76, 10.21], [4.06, 3.64, 10.19], [1.36, 3.64, 10.19], [2.71, 7.28, 10.13], [5.42, 0.03, 10.24], [0.0, 4.89, 10.22], [2.71, 2.39, 10.2], [0.0, 1.19, 11.63], [2.71, 6.1, 11.53], [2.71, 2.46, 12.93], [5.42, 4.92, 12.93], [1.35, 8.6, 12.93], [4.06, 8.6, 12.93], [0.0, 2.47, 12.93], [2.71, 4.9, 12.93], [2.71, 0.01, 12.93], [5.42, 7.36, 12.93], [2.71, 6.15, 14.28], [0.0, 1.23, 14.28], [0.0, 7.37, 15.64], [2.71, 0.0, 15.64], [4.06, 3.69, 15.64], [1.35, 3.69, 15.64], [2.71, 7.39, 15.64], [5.42, 9.82, 15.64], [0.0, 4.93, 15.64], [2.71, 2.44, 15.64], [0.0, 1.23, 16.99], [2.71, 6.15, 16.99], [2.71, 2.46, 18.35], [0.0, 4.92, 18.35], [1.35, 8.6, 18.35], [4.06, 8.6, 18.35], [0.0, 2.47, 18.35], [2.71, 4.9, 18.35], [2.71, 0.01, 18.35], [5.42, 7.36, 18.35], [2.71, 5.96, 19.87], [5.42, 1.13, 19.59], [5.42, 7.29, 20.99], [2.71, 9.68, 21.01], [4.06, 3.62, 21.02], [1.36, 3.62, 21.02], [2.71, 7.19, 21.27], [5.42, 9.73, 20.95], [0.0, 4.86, 20.96], [2.71, 2.34, 21.03], [0.0, 1.29, 22.12], [2.71, 6.21, 22.85], [2.71, 2.46, 23.64], [0.0, 5.09, 23.77], [1.28, 8.58, 24.15], [4.15, 8.58, 24.15], [0.01, 2.71, 23.24], [2.71, 4.94, 24.28], [2.71, 9.78, 24.37], [0.0, 7.49, 23.37], [5.42, 1.4, 24.63], [0.0, 7.74, 37.64], [2.71, 7.77, 37.88], [4.06, 5.35, 37.8], [1.36, 5.35, 37.8], [2.71, 6.22, 35.63], [0.0, 6.18, 35.55], [1.36, 8.66, 35.54], [4.07, 8.66, 35.54], [0.0, 9.55, 33.28], [2.71, 9.55, 33.28], [4.06, 7.09, 33.28], [1.36, 7.09, 33.28], [2.71, 7.99, 31.03], [0.0, 7.99, 31.02], [1.36, 5.54, 31.03], [4.07, 5.54, 31.03], [0.0, 6.4, 28.76], [2.71, 6.42, 28.76], [4.06, 8.88, 28.75], [1.37, 8.88, 28.75], [2.71, 9.8, 26.37], [0.0, 9.72, 26.49], [1.36, 7.26, 26.51], [4.07, 7.26, 26.51], [0.0, 2.82, 37.64], [2.71, 2.85, 37.88], [4.06, 0.43, 37.8], [1.36, 0.43, 37.8], [2.71, 1.3, 35.63], [0.0, 1.26, 35.55], [1.36, 3.74, 35.54], [4.07, 3.74, 35.54], [0.0, 4.63, 33.28], [2.71, 4.63, 33.28], [4.06, 2.18, 33.28], [1.36, 2.18, 33.28], [2.71, 3.08, 31.04], [0.0, 3.07, 31.03], [1.36, 0.62, 31.02], [4.07, 0.61, 31.02], [0.0, 1.45, 28.74], [2.71, 1.51, 28.77], [4.05, 3.95, 28.8], [1.37, 3.95, 28.8], [2.71, 4.93, 26.25], [0.0, 4.84, 26.61], [1.37, 2.4, 26.56], [4.06, 2.4, 26.56]], "largest_force_eV_per_A": 0.017}, "notes_on_the_results": {"warnings": ["SrCu₂O₂'s bare levels, and so the dipole, are those of its partly filled plane, and may be far from a real surface's. So may the line-up, where the crystals hardly bond."]}, "run_times": ["structure search with the learned potential PET-MAD and D3 (118 atoms): 257 s on 16 vCPUs (AMD EPYC).", "r²SCAN+rVV10 potentials and edges of a bulk crystal in our DFT code (10 atoms): 8 s on 16 vCPUs (Intel Xeon).", "HSE06 band edges of a bulk crystal in our DFT code (10 atoms): 11 s on 16 vCPUs (AMD EPYC).", "r²SCAN+rVV10 relaxation of a slab in our DFT code, 3 runs (48 to 118 atoms): 109 to 864 s each on 16 vCPUs (Intel Xeon).", "r²SCAN+rVV10 single point of a slab in our DFT code, 3 runs (48 to 118 atoms): 88 to 440 s each on 16 vCPUs (Intel Xeon)."]}